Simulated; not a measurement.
{"formula": "MgGaF5", "space_group": "P2_12_12_1", "property": "phonon spectrum", "method": {"name": "harmonic phonons by finite displacements in r²SCAN", "program": "The DFT code for the forces and phonopy 4.13 for the interpolation, with our own scripts for the force constants and sums", "known_error": "In our tests of r²SCAN on insulators without moments, the highest optical frequency at Γ, without any longitudinal shift, was typically 1.3% from the measured one (91 crystals) and the entropy at 298 K 1.2% (62), with nine in ten within about 6 and 4%, but one soft polar mode was 30% too low."}, "notes": ["The force constants are from frozen waves at 8 distinct wavevectors, on a superlattice that is at least 9 Å across.", "The LO–TO splitting is from Born charges and ε∞ found by perturbation theory with r²SCAN.", "The optical frequencies at Γ are without the shift of the longitudinal modes.", "On a superlattice under 10 Å across the displacements may be off by 5% or more, since it has few of the long waves on which they rest.", "The sums over the modes are given whether or not the crystal survives to each temperature, and leave out anharmonicity and thermal expansion.", "An instability between the calculated wavevectors could be missed, as could a weak one to a uniform strain.", "The Debye temperature is that of a Debye spectrum with the same mean frequency, and can lie far from the usual one, which rests on the sound waves.", "The dispersion's lines are in the reciprocal axes of the conventional cell, and run from Γ up to the wave that doubles the primitive cell. A point with * is interpolated, which is least sure for the lowest branches, and can make a real mode imaginary. At ζ = 0 the longitudinal modes have their shift for that direction. On a superlattice under 10 Å across, a low mode with * can be off by half or more, as one was in our test of HfVGe.", "Wavevectors q are in the reciprocal axes of the conventional cell.", "The remaining notes are on the crystal's structure and ground state.", "The gap of a halide in r²SCAN is typically 25 to 35% too narrow, by our tests."], "structure": {"cell": {"a": 4.717, "b": 5.383, "c": 12.34}, "sites": [["Mg", "4a", 0.2357, 0.1556, 0.1107], ["Ga", "4a", 0.2381, 0.8481, 0.8912], ["F", "4a", 0.059, 0.8383, 0.0466], ["F", "4a", 0.0705, 0.5498, 0.8636], ["F", "4a", 0.0768, 0.5364, 0.6386], ["F", "4a", 0.0969, 0.1158, 0.2575], ["F", "4a", 0.0948, 0.8577, 0.4519]], "relaxed_in": "r²SCAN", "starting_structure": "a guess, made by putting other elements into another crystal's structure, and relaxing or resizing it with learned potentials"}, "values": {"has_imaginary_modes": false, "highest_frequency_cm-1": 678, "optical_frequencies_at_gamma_cm-1": [40, 55, 99, 100, 102, 107, 115, 129, 131, 137, 143, 158, 170, 173, 174, 175, 183, 184, 188, 198, 199, 205, 206, 215, 217, 219, 224, 225, 226, 241, 245, 255, 259, 270, 271, 275, 279, 295, 298, 299, 301, 307, 317, 318, 325, 328, 329, 330, 350, 351, 356, 362, 365, 378, 385, 385, 387, 388, 401, 413, 414, 425, 426, 439, 460, 468, 469, 490, 527, 549, 550, 568, 578, 579, 579, 580, 611, 625, 627, 628, 640], "highest_longitudinal_frequency_at_gamma_cm-1": 678, "frequencies_at_zone_boundary_cm-1": {"q = (0, 0, 1/2)": [27, 27, 35, 35, 78, 78, 106, 106, 107, 107, 124, 124, 137, 137, 163, 163, 171, 171, 182, 182, 187, 187, 203, 203, 212, 212, 216, 216, 225, 225, 242, 242, 243, 243, 252, 252, 273, 273, 281, 281, 297, 297, 301, 301, 312, 312, 324, 324, 328, 328, 337, 337, 353, 353, 363, 363, 385, 385, 397, 397, 402, 402, 419, 419, 431, 431, 453, 453, 472, 472, 518, 518, 549, 549, 578, 578, 580, 580, 613, 613, 627, 627, 642, 642], "q = (0, 1/2, 0)": [82, 82, 105, 105, 117, 117, 127, 127, 128, 128, 136, 136, 156, 156, 164, 164, 175, 175, 182, 182, 187, 187, 192, 192, 207, 207, 214, 214, 228, 228, 236, 236, 258, 258, 263, 263, 273, 273, 285, 285, 291, 291, 299, 299, 304, 304, 323, 323, 328, 328, 335, 335, 355, 355, 358, 358, 374, 374, 381, 381, 398, 398, 420, 420, 426, 426, 437, 437, 462, 462, 483, 483, 549, 549, 554, 554, 608, 608, 624, 624, 645, 645, 657, 657], "q = (1/2, 0, 0)": [90, 90, 111, 111, 119, 119, 129, 129, 134, 134, 137, 137, 145, 145, 153, 153, 167, 167, 172, 172, 184, 184, 191, 191, 210, 210, 219, 219, 235, 235, 240, 240, 248, 248, 266, 266, 276, 276, 283, 283, 293, 293, 296, 296, 304, 304, 305, 305, 334, 334, 338, 338, 363, 363, 365, 365, 371, 371, 386, 386, 395, 395, 416, 416, 429, 429, 439, 439, 481, 481, 502, 502, 554, 554, 572, 572, 575, 575, 577, 577, 650, 650, 656, 656], "q = (0, 1/2, 1/2)": [91, 91, 95, 95, 119, 119, 125, 125, 127, 127, 145, 145, 157, 157, 161, 161, 175, 175, 179, 179, 185, 185, 187, 187, 213, 213, 214, 214, 231, 231, 238, 238, 252, 252, 265, 265, 274, 274, 286, 286, 294, 294, 295, 295, 304, 304, 321, 321, 332, 332, 332, 332, 353, 353, 358, 358, 379, 379, 380, 380, 401, 401, 411, 411, 431, 431, 435, 435, 463, 463, 482, 482, 551, 551, 553, 553, 608, 608, 624, 624, 645, 645, 657, 657], "q = (1/2, 1/2, 0)": [94, 94, 94, 94, 111, 111, 122, 122, 128, 128, 139, 139, 153, 153, 156, 156, 166, 166, 176, 176, 181, 181, 188, 188, 205, 205, 212, 212, 217, 217, 218, 218, 242, 242, 252, 252, 259, 259, 261, 261, 277, 277, 282, 282, 309, 309, 310, 310, 332, 332, 334, 334, 366, 366, 381, 381, 390, 390, 402, 402, 430, 430, 437, 437, 450, 450, 462, 462, 479, 479, 481, 481, 554, 554, 560, 560, 598, 598, 599, 599, 623, 623, 627, 627], "q = (1/2, 1/2, 1/2)": [99, 99, 99, 99, 114, 114, 114, 114, 130, 130, 130, 130, 158, 158, 158, 158, 168, 168, 168, 168, 186, 186, 186, 186, 208, 208, 208, 208, 217, 217, 217, 217, 248, 248, 248, 248, 259, 259, 259, 259, 282, 282, 282, 282, 308, 308, 308, 308, 335, 335, 335, 335, 368, 368, 368, 368, 401, 401, 401, 401, 433, 433, 433, 433, 459, 459, 459, 459, 477, 477, 477, 477, 557, 557, 557, 557, 598, 598, 598, 598, 625, 625, 625, 625], "q = (1/2, 0, 1/2)": [99, 99, 106, 106, 120, 120, 121, 121, 136, 136, 143, 143, 143, 143, 157, 157, 161, 161, 176, 176, 188, 188, 188, 188, 212, 212, 213, 213, 232, 232, 242, 242, 255, 255, 259, 259, 279, 279, 280, 280, 293, 293, 293, 293, 303, 303, 314, 314, 335, 335, 336, 336, 359, 359, 364, 364, 377, 377, 384, 384, 400, 400, 409, 409, 429, 429, 439, 439, 482, 482, 502, 502, 554, 554, 572, 572, 576, 576, 576, 576, 650, 650, 656, 656]}, "dispersion_cm-1": {"(ζ, 0, 0)": {"ζ = 0": [0, 0, 0, 40, 55, 99, 100, 102, 107, 115, 129, 131, 137, 144, 158, 173, 174, 175, 175, 183, 186, 188, 198, 199, 205, 206, 217, 219, 223, 225, 226, 236, 241, 245, 255, 270, 271, 272, 275, 279, 295, 299, 299, 301, 307, 317, 318, 325, 328, 330, 336, 351, 356, 362, 365, 378, 378, 385, 387, 388, 401, 408, 413, 424, 426, 429, 439, 468, 469, 490, 496, 527, 549, 550, 568, 578, 579, 579, 580, 625, 627, 628, 633, 676], "ζ = 1/4*": [47, 75, 81, 87, 96, 104, 115, 115, 116, 118, 134, 135, 139, 148, 157, 167, 168, 170, 171, 182, 184, 184, 194, 194, 205, 212, 216, 223, 224, 234, 240, 249, 251, 256, 260, 263, 264, 266, 274, 276, 283, 287, 298, 303, 304, 314, 320, 324, 329, 339, 340, 346, 350, 357, 365, 372, 376, 383, 386, 400, 405, 407, 410, 417, 419, 425, 440, 453, 467, 488, 495, 514, 550, 551, 571, 576, 577, 577, 579, 593, 637, 641, 653, 670], "ζ = 1/2": [90, 90, 111, 111, 119, 119, 129, 129, 134, 134, 137, 137, 145, 145, 153, 153, 167, 167, 172, 172, 184, 184, 191, 191, 210, 210, 219, 219, 235, 235, 240, 240, 248, 248, 266, 266, 276, 276, 283, 283, 293, 293, 296, 296, 304, 304, 305, 305, 334, 334, 338, 338, 363, 363, 365, 365, 371, 371, 386, 386, 395, 395, 416, 416, 429, 429, 439, 439, 481, 481, 502, 502, 554, 554, 572, 572, 575, 575, 577, 577, 650, 650, 656, 656]}, "(0, ζ, 0)": {"ζ = 0": [0, 0, 0, 40, 55, 99, 100, 102, 107, 115, 129, 131, 137, 143, 159, 170, 173, 175, 179, 183, 184, 188, 198, 203, 205, 206, 215, 217, 219, 224, 225, 226, 245, 247, 255, 259, 270, 275, 279, 295, 298, 299, 301, 307, 317, 317, 325, 328, 329, 330, 333, 350, 351, 356, 365, 368, 378, 385, 385, 387, 388, 401, 414, 425, 426, 432, 439, 460, 468, 469, 490, 527, 549, 550, 568, 578, 579, 580, 611, 625, 627, 628, 640, 678], "ζ = 1/4*": [38, 67, 83, 85, 90, 105, 112, 113, 122, 122, 125, 141, 152, 156, 158, 164, 168, 175, 176, 177, 181, 189, 193, 199, 201, 212, 215, 216, 224, 225, 228, 235, 249, 251, 260, 266, 270, 274, 275, 294, 298, 301, 302, 303, 312, 316, 320, 323, 329, 330, 334, 338, 349, 360, 361, 366, 375, 381, 389, 389, 395, 399, 411, 413, 426, 427, 434, 454, 461, 466, 487, 499, 548, 551, 557, 565, 594, 605, 619, 623, 633, 637, 651, 671], "ζ = 1/2": [82, 82, 105, 105, 117, 117, 127, 127, 128, 128, 136, 136, 156, 156, 164, 164, 175, 175, 182, 182, 187, 187, 192, 192, 207, 207, 214, 214, 228, 228, 236, 236, 258, 258, 263, 263, 273, 273, 285, 285, 291, 291, 299, 299, 304, 304, 323, 323, 328, 328, 335, 335, 355, 355, 358, 358, 374, 374, 381, 381, 398, 398, 420, 420, 426, 426, 437, 437, 462, 462, 483, 483, 549, 549, 554, 554, 608, 608, 624, 624, 645, 645, 657, 657]}, "(0, 0, ζ)": {"ζ = 0": [0, 0, 0, 40, 55, 99, 100, 102, 107, 115, 129, 131, 137, 143, 158, 170, 174, 175, 178, 184, 184, 188, 198, 199, 205, 215, 217, 219, 224, 224, 226, 241, 245, 247, 258, 259, 270, 271, 278, 279, 295, 298, 299, 301, 307, 318, 318, 327, 328, 329, 330, 350, 355, 356, 362, 365, 385, 385, 387, 388, 401, 413, 414, 423, 425, 439, 450, 460, 468, 469, 509, 527, 549, 550, 578, 579, 579, 580, 611, 616, 625, 628, 640, 643], "ζ = 1/4*": [14, 18, 37, 40, 49, 99, 101, 103, 107, 117, 120, 133, 133, 140, 160, 166, 170, 177, 180, 182, 184, 189, 200, 203, 206, 215, 216, 218, 223, 224, 233, 241, 245, 246, 255, 256, 272, 272, 279, 280, 296, 296, 301, 304, 306, 316, 320, 326, 328, 328, 331, 348, 351, 355, 362, 364, 385, 385, 391, 393, 400, 409, 416, 422, 427, 437, 450, 457, 470, 471, 512, 524, 549, 550, 578, 579, 580, 580, 612, 615, 626, 628, 641, 643], "ζ = 1/2": [27, 27, 35, 35, 78, 78, 106, 106, 107, 107, 124, 124, 137, 137, 163, 163, 171, 171, 182, 182, 187, 187, 203, 203, 212, 212, 216, 216, 225, 225, 242, 242, 243, 243, 252, 252, 273, 273, 281, 281, 297, 297, 301, 301, 312, 312, 324, 324, 328, 328, 337, 337, 353, 353, 363, 363, 385, 385, 397, 397, 402, 402, 419, 419, 431, 431, 453, 453, 472, 472, 518, 518, 549, 549, 578, 578, 580, 580, 613, 613, 627, 627, 642, 642]}}, "density_of_states": {"bin_width_cm-1": 40, "percent_of_modes": [0, 2, 7, 9, 11, 9, 9, 9, 7, 8, 7, 5, 3, 3, 4, 4, 3]}, "mean_frequency_cm-1": 316, "mean_frequency_by_element_cm-1": {"Mg": 335, "Ga": 252, "F": 325}, "debye_temperature_of_the_mean_frequency_K": 606, "widest_gap_cm-1": 21, "branch_groups": [{"branches": 72, "range_cm-1": [0, 527], "kinetic_energy_percent": {"F": 69, "Mg": 16, "Ga": 15}}, {"branches": 12, "range_cm-1": [548, 678], "kinetic_energy_percent": {"F": 83, "Ga": 11}}], "zero_point_energy_meV_per_atom": 58.7, "vibrational_free_energy_meV_per_atom": {"50 K": 59, "100 K": 57, "200 K": 48, "298 K": 31, "600 K": -61, "1000 K": -238}, "vibrational_entropy_J_per_K_mol_atoms": {"50 K": 1.0, "100 K": 4.6, "200 K": 13.3, "298 K": 20.6, "600 K": 36.1, "1000 K": 48.4}, "isochoric_heat_capacity_J_per_K_mol_atoms": {"50 K": 2.6, "100 K": 8.4, "200 K": 16.5, "298 K": 20.2, "600 K": 23.5, "1000 K": 24.4}, "isochoric_specific_heat_at_298_K_J_per_g_K": 0.747, "mean_on_site_force_constant_N_per_m": {"Mg": 184, "Ga": 376, "F": 146}, "rms_displacement_along_one_axis_at_298_K_Å": {"Mg": 0.086, "Ga": 0.078, "F": 0.099}, "rms_displacement_along_one_axis_at_0_K_Å": {"Mg": 0.052, "Ga": 0.038, "F": 0.06}, "rms_displacement_by_axis_at_298_K_Å": {"Mg": {"a": 0.087, "b": 0.083, "c": 0.087}, "Ga": {"a": 0.078, "b": 0.075, "c": 0.081}, "F": {"a": 0.099, "b": 0.099, "c": 0.1}}}, "ground_state": {"method": "r²SCAN", "program": "dft", "energy_above_hull_meV_per_atom": 37, "magnetic_order": "none"}, "notes_on_the_results": {"notes": ["The zone's boundary is listed only where a wave doubles the cell. The softest mode there has 49% of its kinetic energy on F, 38% on Ga and 13% on Mg, and moves the atoms mostly along b."]}, "run_times": {"this_property": ["r²SCAN single point (28 atoms, 64 k-points): 50 s on 4 vCPUs (Intel Xeon).", "r²SCAN single point, 190 runs: from 7 s (28 atoms, 64 k-points) to 59 s (56 atoms, 32 k-points) on 16 vCPUs, summing to 1.7 h.", "r²SCAN DFPT permittivity and Born charges with their ground state (28 atoms, 32 k-points, further k-points of its own for the field's response): 29 s on 16 vCPUs (Intel Xeon).", "phonopy, phonon spectrum and thermal properties from given force constants (28 atoms): 11 s on 4 vCPUs (Intel Xeon).", "phonopy, phonon density of states from given force constants (28 atoms): 3 s on 4 vCPUs (Intel Xeon).", "phonopy, phonon dispersion from given force constants (28 atoms): 2 s on 4 vCPUs (Intel Xeon).", "Together these used 28 vCPU-hours."]}}